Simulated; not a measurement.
{"property": "wetting of a surface by a metal: the energies of its first pseudomorphic layers", "metal": "Ag", "substrate": "monolayer WSe₂", "series": ["Whole layers on monolayer WSe₂, by the metal", "Whole layers of Ag, by the substrate"], "slab": "It's one free-standing layer. Its cell has 3 atoms.", "method": "Plane-wave PAW DFT, with a dipole correction, a 15×15 k-mesh and 0.15 eV of Gaussian smearing, from which the energies are extrapolated to none. r²SCAN+rVV10 (cutoff 450 eV) chose the structures. PBEsol (420 eV) and rev-vdW-DF2 (420 eV) relaxed those again wherever they give a value, with no wider search. Each of these has its own lattice constant. In the DFT code each final energy had a search for lower electronic states with collinear spins, which doesn't try every magnetic order. There is no spin–orbit, zero-point or thermal term, and no vibrations were calculated. The free atom is in each method's lowest state, which needn't be the real atom's.", "search": "Each layer has one atom in the face's smallest cell. It was relaxed from several symmetric places on each of the lowest stacks so far. Each method then relaxed the best again from a shifted start with no symmetry, while the other places may be saddles. Structures in which the metal tears the sheet weren't searched for, and can lie lower. The face's smallest cell allows nothing with a longer period, such as a slightly denser or looser layer, a dislocation, a ripple, or an alloy or antiferromagnetic order within a layer, any of which could lie lower. The clean face is unreconstructed too, which favours wetting where the real one reconstructs.", "definitions": "A layer's energy is the best stack's with it less the best without it, for each atom, over the unstrained bulk metal. If the first is negative, a whole layer is lower than large islands on this bare surface, so the metal wets it in equilibrium. If it's positive, this pseudomorphic layer alone doesn't wet.", "known_errors": "This method missed our own mark against measurements. In r²SCAN+rVV10 the first layer's sign gave the observed growth in 29 of 35 pairs, and wrongly said 'wets' in 1 and 'does not wet' in 5, while guessing that metals alone are wetted gets 29. Most of the latter misses are cobalt's. Real growth needn't be in equilibrium, and no nitride or carbide was among those pairs. On twelve of their own faces, metals' layers, which should be zero, were within 0.04 eV of it (about 1% of their cohesive energies). The smallest cell can hold a layer that isn't stable. ", "layers'_energies_over_the_bulk_metal_eV": {"layer 1": {"r²SCAN+rVV10": 1.18, "PBEsol": 1.17, "rev-vdW-DF2": 1.0}, "layer 2": {"r²SCAN+rVV10": 0.23, "PBEsol": 0.21, "rev-vdW-DF2": 0.23}, "layer 3": {"r²SCAN+rVV10": 0.07, "PBEsol": 0.06, "rev-vdW-DF2": 0.05}}, "agreement_on_the_sign": {"layer 1": "all 3 methods agree", "layer 2": "all 3 methods agree", "layer 3": "all 3 methods agree"}, "first_layer's_change_of_the_surface_energy_J_per_m2": {"r²SCAN+rVV10": 2.01, "PBEsol": 2.02, "rev-vdW-DF2": 1.69}, "first_layer's_binding_against_free_atoms_eV": {"r²SCAN+rVV10": 1.99, "PBEsol": 1.92, "rev-vdW-DF2": 1.77}, "free_atom's_unpaired_electrons": {"r²SCAN+rVV10": 1.0, "PBEsol": 1.0, "rev-vdW-DF2": 1.0}, "bulk_metal_cohesive_energy_eV": {"r²SCAN+rVV10": 3.17, "PBEsol": 3.09, "rev-vdW-DF2": 2.77}, "in_r²SCAN+rVV10": {"surface_cell_ang": [[3.299, 0.0], [1.65, 2.857]], "bulk_metal": "fcc, with a = 4.077 Å", "principal_strains_of_the_layers_percent": {"against its own fcc (111)": [14.4, 14.4]}, "clean_slab": {"highest_filled_and_lowest_empty_level_on_the_mesh_from_the_vacuum_eV": [-5.35, -3.64]}, "with 1 layer": {"neighbours_beneath_from_the_first_layer_up": ["1 Se at 2.87 Å, and straight above Se at a depth of 2.87 Å"], "top_layer's_other_places_over_this_one_eV": {"3 Se at 3.38 Å": 0.03}, "bader_charges_from_the_first_layer_up_e": [0.03], "Hirshfeld_moments_from_the_first_layer_up_muB": [0.0], "top_layer's_d_band_centre_within_-10_to_8_eV_of_the_Fermi_level_eV": -3.61, "work_function_eV": 4.95, "atoms_ang": ["Se 1.650 1.432 1.714", "W 0.000 0.480 3.380", "Se 1.650 1.432 5.050", "Ag 6.599 4.275 7.919"]}, "with 2 layers": {"neighbours_beneath_from_the_first_layer_up": ["1 Se at 2.70 Å, and straight above Se at a depth of 2.70 Å", "3 Ag at 2.76 Å"], "bader_charges_from_the_first_layer_up_e": [0.06, -0.02], "Hirshfeld_moments_from_the_first_layer_up_muB": [0.0, 0.0], "top_layer's_d_band_centre_within_-10_to_8_eV_of_the_Fermi_level_eV": -4.16, "work_function_eV": 4.28, "atoms_ang": ["Se 1.650 1.431 1.798", "W 0.000 0.478 3.464", "Se 1.650 1.431 5.136", "Ag 6.599 4.277 7.836", "Ag 8.248 5.230 9.830"]}, "with 3 layers": {"neighbours_beneath_from_the_first_layer_up": ["1 Se at 2.69 Å, and straight above Se at a depth of 2.69 Å", "3 Ag at 2.78 Å, and straight above W at a depth of 6.38 Å", "3 Ag at 2.77 Å"], "bader_charges_from_the_first_layer_up_e": [0.03, 0.04, -0.03], "Hirshfeld_moments_from_the_first_layer_up_muB": [0.0, 0.0, 0.0], "top_layer's_d_band_centre_within_-10_to_8_eV_of_the_Fermi_level_eV": -4.2, "work_function_eV": 3.9, "atoms_ang": ["Se 1.650 0.000 1.794", "W 0.000 -0.952 3.460", "Se 1.650 0.000 5.129", "Ag 3.299 2.858 7.818", "Ag 6.599 4.763 9.837", "Ag 9.898 6.668 11.850"]}}, "run_times": ["r²SCAN+rVV10 scan of a sheet's lattice constant in the DFT code (3 atoms): 15 s on 8 vCPUs (AMD EPYC).", "r²SCAN+rVV10 relaxation of a clean slab (3 atoms): 20 s on 16 vCPUs (AMD EPYC).", "r²SCAN+rVV10 relaxation of whole layers, with the search for lower states, in the DFT code, 19 runs (4 to 6 atoms): 43 to 322 s each on 8 vCPUs (AMD EPYC, Intel Xeon).", "r²SCAN+rVV10 relaxation of whole layers from a shifted start, with no symmetry, in the DFT code, 3 runs (4 to 6 atoms): 13 to 28 s each on 8 vCPUs (AMD EPYC).", "PBEsol scan of a sheet's lattice constant in the DFT code (3 atoms): 18 s on 8 vCPUs (AMD EPYC).", "PBEsol relaxation of a clean slab (3 atoms): 4 s on 16 vCPUs (AMD EPYC).", "PBEsol relaxation of whole layers, with the search for lower states, in the DFT code, 3 runs (4 to 6 atoms): 23 to 44 s each on 8 vCPUs (AMD EPYC).", "PBEsol relaxation of whole layers from a shifted start, with no symmetry, in the DFT code, 3 runs (4 to 6 atoms): 14 to 20 s each on 8 vCPUs (AMD EPYC).", "rev-vdW-DF2 scan of a sheet's lattice constant in the DFT code (3 atoms): 22 s on 8 vCPUs (AMD EPYC).", "rev-vdW-DF2 relaxation of a clean slab (3 atoms): 6 s on 16 vCPUs (AMD EPYC).", "rev-vdW-DF2 relaxation of whole layers, with the search for lower states, in the DFT code, 3 runs (4 to 6 atoms): 38 to 61 s each on 8 vCPUs (AMD EPYC).", "rev-vdW-DF2 relaxation of whole layers from a shifted start, with no symmetry, in the DFT code, 3 runs (4 to 6 atoms): 13 to 24 s each on 8 vCPUs (AMD EPYC).", "r²SCAN+rVV10 single point of a clean slab, with the search for lower states, in the DFT code (3 atoms): 19 s on 16 vCPUs (AMD EPYC).", "r²SCAN+rVV10 states of a free atom in the DFT code (1 atoms): 28 s on 8 vCPUs (AMD EPYC).", "r²SCAN+rVV10 relaxation of a bulk metal in the DFT code (1 atoms): 8 s on 8 vCPUs (AMD EPYC).", "PBEsol single point of a clean slab, with the search for lower states, in the DFT code (3 atoms): 12 s on 16 vCPUs (AMD EPYC).", "PBEsol states of a free atom in the DFT code (1 atoms): 9 s on 8 vCPUs (AMD EPYC).", "PBEsol relaxation of a bulk metal in the DFT code (1 atoms): 8 s on 8 vCPUs (AMD EPYC).", "rev-vdW-DF2 single point of a clean slab, with the search for lower states, in the DFT code (3 atoms): 13 s on 16 vCPUs (AMD EPYC).", "rev-vdW-DF2 states of a free atom in the DFT code (1 atoms): 23 s on 8 vCPUs (AMD EPYC).", "rev-vdW-DF2 relaxation of a bulk metal in the DFT code (1 atoms): 6 s on 8 vCPUs (AMD EPYC)."]}